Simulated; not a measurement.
{"material": "Pm-3m YPt₃(100) on P6₃/mmc InSe(0001)", "family": "metals on semiconductors and insulators", "design": {"substrate": "InSe", "film": "YPt3", "fit": 1}, "method": "One abrupt interface between two stoichiometric slabs in vacuum, at 0 K, with the film strained to the substrate. Indices are on the axes of each space group's standard setting. Each crystal was relaxed beforehand in r²SCAN+rVV10 in VASP. The learned potential PET-MAD ranked its faces and endings, and with D3 chose the arrangement, and but for magnetic metals and some other magnets set the film's thinning and inner displacements and each slab's far face, which DFT holds as they are. r²SCAN+rVV10 in our DFT code (PAW, 480 eV, dipole correction) relaxed up to 6 Å on each side of the interface, and the same atoms of each slab alone, for up to three pairs of endings. The values are those of the pair with the highest work of separation less the cost of its two cuts, which is the potential's less what the bare slabs gain in DFT. Band edges are those of the unstrained bulk crystals in HSE06, plus any spin–orbit shift from r²SCAN in VASP, lined up by the atoms' potentials in each slab's middle, and followed to the interface along any field there.", "check_against_measurements": {"summary": "The barriers were compared with published measurements on 249 pairs, whatever face was measured and with a pair's two barriers related by its measured gap, and were 0.45 eV off for electrons and 0.53 for holes (root mean square), with the largest misses on wide gaps. Their differences between two substrates under one metal beat predicting none, though for electrons only narrowly without the gaps of over 5 eV, but those between two metals on one substrate didn't: they were 0.44 eV off against 0.38, though 70% of those measured at 0.2 eV or more had the right sign. The works were compared with those of 62 pairs, mostly from liquid drops on ceramics or glass and then raised by 28% (the median by which the solid metals' calculated surface energies exceed their liquids' measured surface tensions), and were 0.76 J/m² too high on average, most of all on nitrides, SiC and diamond, and their differences were worse than predicting none (1.04 against 0.54 J/m²). The dipole is unchecked. Where two metals' barriers were calculated to differ by 0.65 eV or more, the measured difference was typically a third of that, so a ranking of metals is the calculation's, and may not hold in real contacts. The 25 electron barriers that were calculated at 0.6 eV or less, with 1.5 eV or more for holes, were 0.5 eV too low on average. About a fifth of the library was added after this comparison: most of its magnets, ordered alloys and semimetals, every crystal of over 24 atoms, and those with Pr, Nd or a noble gas. Eleven electron barriers with those metals, seven of them Cr's, were then 0.77 eV off, or 0.43 without Cr on BN, which was 2.2 eV too low. Three more were stopped unfinished.", "properties": {"electron barrier": {"bar": "missed, with an error in a change of substrate of 0.63 eV, against a bar of 0.40 and 1.31 for predicting no change", "least_change_taken_as_resolved": "0.65 eV"}, "hole barrier": {"bar": "missed, with an error in a change of substrate of 0.80 eV, against a bar of 0.40 and 1.71 for predicting no change", "least_change_taken_as_resolved": "0.8 eV"}}, "failed": {"a barrier's change between two metals on one substrate": "an error of 0.44 eV, against a bar of 0.40 and 0.38 for predicting no change", "work of separation": "an error in a change of 1.04 J/m², against a bar of 0.45 and 0.54 for predicting no change"}}, "known_limit": "Against measurements of liquid metals on crystals with a gap, this method's works of separation did worse than predicting no change. They are those of ideal, clean faces, and can be many times the measured ones, above all on diamond, SiC and nitrides.", "warnings": ["Nothing tests how far the two crystals would react in time, or whether this interface could be grown. Other faces, endings or oxygen contents can give very different values."], "caution": "Some of these results are doubtful; see the notes after them.", "substrate": {"formula": "InSe", "space_group": "P6_3/mmc", "lattice_lengths_A": [4.026, 4.026, 16.911], "face": "(0001)", "cells_in_the_ending": 1, "outer_planes_before_relaxing": "Se, In at 1.3 Å", "on_the_relaxed_bare_face": "each element's outermost atom lies at a depth of 0.0 Å for Se and 1.3 Å for In", "hse06_gap_eV": 1.12, "r2scan_rvv10_gap_without_spin_orbit_coupling_eV": 0.81, "spin_orbit_coupling_included": true, "bare_ionisation_energy_eV": 5.69, "bare_electron_affinity_eV": 4.57}, "film": {"formula": "YPt3", "space_group": "Pm-3m", "lattice_lengths_A": [4.088, 4.088, 4.088], "face": "(100)", "cells_in_the_ending": 1, "outer_planes_before_relaxing": "YPt, Pt₂ at 2.0 Å", "on_the_relaxed_bare_face": "each element's outermost atom lies at a depth of 0.0 Å for Y and 0.2 Å for Pt", "note": "The lattice lengths are the unstrained crystal's, and the bare levels the strained film's.", "bare_work_function_eV": 4.0}, "fit": "5 cells of YPt₃(100) on 6 of InSe(0001), with [010] along [11-20], in 84.2 Å² and 132 atoms; the film is strained by +2.3% and −1.5% in the plane and −0.2% along its normal", "values": {"electron_barrier_eV": 0.43, "hole_barrier_eV": 0.7, "work_of_separation_J_per_m2": 1.16, "shortest_distance_across_A": 2.43, "interface_dipole_eV": -1.0}, "standard_errors": {"work_of_separation_J_per_m2": 0.05, "electron_barrier_eV": 0.12, "hole_barrier_eV": 0.12, "interface_dipole_eV": 0.79, "shortest_distance_across_A": 0.03}, "definitions": {"electron_barrier_eV": "The substrate's conduction edge less the Fermi level.", "hole_barrier_eV": "The Fermi level less the substrate's valence edge.", "work_of_separation_J_per_m2": "The energy to part the interface into two relaxed slabs, with the film still strained.", "shortest_distance_across_A": "The shortest distance between an atom of the substrate and one of the film.", "interface_dipole_eV": "How far joining raises the film's levels against the substrate's, from where a common vacuum level puts them.", "standard_errors": "Rough allowances for tied endings, a field in a slab, charge in r²SCAN's bands or a semimetal's gap on the k-mesh. They aren't statistical, and leave out the method's own error."}, "search": ["the learned potential PET-MAD, with D3's dispersion, relaxed 32 placings of 2 pairs of endings, and has a work of separation of 1.22 J/m² for this one", "InSe ends, before relaxing and in one cell of its face, in Se, In at 1.3 Å", "YPt₃ ends, before relaxing and in one cell of its face, in YPt, Pt₂ at 2.0 Å"], "other_endings": ["in the same DFT with YPt₃ ending in Pt₂, YPt at 2.0 Å, which ranks 0.10 J/m² behind: electron barrier 0.19 eV, hole barrier 0.94 eV, dipole +0.57 eV and work of separation 1.06 J/m², with a bare work function of 5.33 eV for YPt₃ and Pt–Se nearest across (its joined cell's furthest atom, of Se, moved 0.23 Å; less sure, for charge in r²SCAN's own bands)", "another pair of endings ties with the first, in this ranking or in the potential's alone, so its values could have come first"], "bonding": "shortest distance across 2.43 Å (Pt–Se, the film's atom first); contacts within 1.17 times their covalent radii and 0.7 Å of both atoms' shortest: Pt–Se 5.9 per nm² at 2.43–2.47 Å, Y–Se 8.3 per nm² at 2.86–3.13 Å, Y–In 2.4 per nm² at 3.53–3.86 Å", "structure": {"cell_A": [[4.026, 0.0, 0.0], [0.0, 20.918, 0.0], [0.0, 0.0, 48.0]], "symbols": "Se In In Se Se In In Se Se In In Se Se In In Se Se In In Se Se In In Se Se In In Se Se In In Se Se In In Se Se In In Se Se In In Se Se In In Se Se In In Se Se In In Se Se In In Se Se In In Se Se In In Se Se In In Se Pt Pt Y Pt Pt Pt Y Pt Pt Pt Y Pt Pt Pt Y Pt Pt Pt Y Pt Pt Pt Y Pt Pt Pt Y Pt Pt Pt Y Pt Pt Pt Y Pt Pt Pt Y Pt Pt Pt Y Pt Pt Pt Y Pt Pt Pt Y Pt Pt Pt Y Pt Pt Pt Y Pt", "substrate_atoms": 72, "positions_from_the_learned_potential_A": [[0.01, 2.33, 6.59], [2.02, 1.17, 7.86], [2.01, 1.16, 10.66], [0.0, 2.32, 11.92], [2.01, 1.16, 15.05], [0.0, 2.32, 16.32], [0.0, 2.32, 19.11], [2.01, 1.16, 20.38], [0.0, 2.32, 23.51], [2.01, 1.13, 24.68], [1.89, 1.08, 27.4], [3.9, 2.43, 28.39], [2.02, 5.82, 6.59], [0.01, 4.66, 7.86], [0.0, 4.65, 10.66], [2.01, 5.81, 11.92], [0.0, 4.65, 15.05], [2.01, 5.81, 16.32], [2.01, 5.81, 19.11], [0.0, 4.65, 20.38], [2.01, 5.81, 23.51], [0.0, 4.66, 24.72], [3.96, 5.0, 27.47], [1.89, 5.35, 29.27], [0.01, 9.3, 6.59], [2.02, 8.14, 7.86], [2.01, 8.13, 10.66], [0.0, 9.3, 11.92], [2.01, 8.13, 15.05], [0.0, 9.3, 16.32], [0.0, 9.3, 19.11], [2.01, 8.13, 20.38], [0.0, 9.3, 23.51], [1.98, 8.18, 24.85], [3.06, 7.83, 27.51], [1.11, 9.02, 29.11], [2.02, 12.79, 6.59], [0.01, 11.63, 7.86], [0.0, 11.62, 10.66], [2.01, 12.78, 11.92], [0.0, 11.62, 15.05], [2.01, 12.78, 16.32], [2.01, 12.78, 19.11], [0.0, 11.62, 20.38], [2.01, 12.78, 23.51], [0.01, 11.62, 24.74], [0.6, 11.33, 27.57], [2.57, 12.58, 29.06], [0.01, 16.28, 6.59], [2.02, 15.11, 7.86], [2.01, 15.11, 10.66], [0.0, 16.27, 11.92], [2.01, 15.11, 15.05], [0.0, 16.27, 16.32], [0.0, 16.27, 19.11], [2.01, 15.11, 20.38], [0.0, 16.27, 23.51], [1.98, 15.12, 24.91], [3.82, 14.73, 27.3], [1.78, 16.37, 29.01], [2.02, 19.76, 6.59], [0.01, 18.6, 7.86], [0.0, 18.59, 10.66], [2.01, 19.76, 11.92], [0.0, 18.59, 15.05], [2.01, 19.76, 16.32], [2.01, 19.76, 19.11], [0.0, 18.59, 20.38], [2.01, 19.76, 23.51], [4.02, 18.56, 24.82], [3.88, 18.25, 27.79], [1.84, 20.09, 29.2], [3.81, 12.76, 41.39], [1.8, 14.85, 41.41], [3.82, 14.85, 39.46], [1.8, 12.76, 39.44], [3.82, 12.76, 37.41], [1.8, 14.85, 37.41], [3.82, 14.85, 35.38], [1.82, 12.77, 35.4], [3.84, 12.78, 33.32], [1.81, 14.85, 33.29], [3.81, 14.85, 31.11], [1.77, 12.79, 31.42], [3.81, 8.58, 41.39], [1.8, 10.66, 41.41], [3.82, 10.67, 39.46], [1.8, 8.58, 39.44], [3.82, 8.57, 37.41], [1.8, 10.66, 37.41], [3.81, 10.68, 35.39], [1.79, 8.59, 35.41], [3.79, 8.6, 33.36], [1.8, 10.71, 33.34], [3.79, 10.7, 31.19], [1.82, 8.62, 31.47], [3.81, 4.39, 41.39], [1.8, 6.48, 41.41], [3.82, 6.48, 39.46], [1.8, 4.39, 39.44], [3.82, 4.39, 37.41], [1.8, 6.48, 37.41], [3.81, 6.49, 35.4], [1.81, 4.39, 35.41], [3.82, 4.4, 33.38], [1.8, 6.52, 33.33], [3.83, 6.54, 31.2], [1.8, 4.36, 31.5], [3.81, 0.21, 41.39], [1.8, 2.3, 41.41], [3.82, 2.3, 39.46], [1.8, 0.21, 39.44], [3.82, 0.21, 37.41], [1.8, 2.3, 37.41], [3.82, 2.29, 35.39], [1.8, 0.19, 35.4], [3.82, 0.18, 33.36], [1.8, 2.27, 33.32], [3.82, 2.29, 31.21], [1.8, 0.22, 31.45], [3.81, 16.94, 41.39], [1.8, 19.03, 41.41], [3.82, 19.03, 39.46], [1.8, 16.94, 39.44], [3.82, 16.94, 37.41], [1.8, 19.03, 37.41], [3.82, 19.02, 35.39], [1.8, 16.93, 35.4], [3.82, 16.92, 33.32], [1.8, 18.99, 33.32], [3.82, 19.02, 31.18], [1.81, 16.95, 31.41]], "relaxed_positions_A": [[0.01, 2.33, 6.59], [2.02, 1.17, 7.86], [2.01, 1.16, 10.66], [0.0, 2.32, 11.92], [2.01, 1.16, 15.05], [0.0, 2.32, 16.32], [0.0, 2.32, 19.11], [2.01, 1.16, 20.38], [0.0, 2.32, 23.51], [2.01, 1.14, 24.68], [1.91, 1.09, 27.4], [3.92, 2.43, 28.38], [2.02, 5.82, 6.59], [0.01, 4.66, 7.86], [0.0, 4.65, 10.66], [2.01, 5.81, 11.92], [0.0, 4.65, 15.05], [2.01, 5.81, 16.32], [2.01, 5.81, 19.11], [0.0, 4.65, 20.38], [2.01, 5.81, 23.51], [0.01, 4.66, 24.72], [3.97, 5.06, 27.47], [1.91, 5.34, 29.3], [0.01, 9.3, 6.59], [2.02, 8.14, 7.86], [2.01, 8.13, 10.66], [0.0, 9.3, 11.92], [2.01, 8.13, 15.05], [0.0, 9.3, 16.32], [0.0, 9.3, 19.11], [2.01, 8.13, 20.38], [0.0, 9.3, 23.51], [1.96, 8.2, 24.87], [3.25, 7.89, 27.43], [1.27, 9.05, 29.12], [2.02, 12.79, 6.59], [0.01, 11.63, 7.86], [0.0, 11.62, 10.66], [2.01, 12.78, 11.92], [0.0, 11.62, 15.05], [2.01, 12.78, 16.32], [2.01, 12.78, 19.11], [0.0, 11.62, 20.38], [2.01, 12.78, 23.51], [0.0, 11.6, 24.76], [0.72, 11.34, 27.59], [2.67, 12.64, 29.08], [0.01, 16.28, 6.59], [2.02, 15.11, 7.86], [2.01, 15.11, 10.66], [0.0, 16.27, 11.92], [2.01, 15.11, 15.05], [0.0, 16.27, 16.32], [0.0, 16.27, 19.11], [2.01, 15.11, 20.38], [0.0, 16.27, 23.51], [1.97, 15.11, 24.88], [3.71, 14.79, 27.31], [1.67, 16.43, 29.0], [2.02, 19.76, 6.59], [0.01, 18.6, 7.86], [0.0, 18.59, 10.66], [2.01, 19.76, 11.92], [0.0, 18.59, 15.05], [2.01, 19.76, 16.32], [2.01, 19.76, 19.11], [0.0, 18.59, 20.38], [2.01, 19.76, 23.51], [4.03, 18.59, 24.82], [3.85, 18.33, 27.78], [1.84, 20.08, 29.21], [3.83, 12.74, 41.38], [1.82, 14.83, 41.39], [3.84, 14.83, 39.44], [1.82, 12.74, 39.42], [3.84, 12.74, 37.4], [1.82, 14.83, 37.4], [3.84, 14.83, 35.36], [1.84, 12.75, 35.38], [3.86, 12.76, 33.31], [1.84, 14.83, 33.29], [3.85, 14.82, 31.17], [1.8, 12.75, 31.39], [3.83, 8.56, 41.38], [1.82, 10.65, 41.39], [3.84, 10.65, 39.44], [1.82, 8.56, 39.42], [3.84, 8.56, 37.4], [1.82, 10.65, 37.4], [3.84, 10.67, 35.38], [1.81, 8.58, 35.4], [3.82, 8.58, 33.36], [1.82, 10.68, 33.33], [3.82, 10.67, 31.22], [1.84, 8.57, 31.47], [3.83, 4.37, 41.38], [1.82, 6.46, 41.39], [3.84, 6.46, 39.44], [1.82, 4.37, 39.42], [3.84, 4.37, 37.4], [1.82, 6.46, 37.4], [3.83, 6.47, 35.38], [1.82, 4.37, 35.4], [3.84, 4.38, 33.38], [1.82, 6.49, 33.34], [3.85, 6.5, 31.24], [1.82, 4.32, 31.51], [3.83, 0.19, 41.38], [1.82, 2.28, 41.39], [3.84, 2.28, 39.44], [1.82, 0.19, 39.42], [3.84, 0.19, 37.4], [1.82, 2.28, 37.4], [3.84, 2.27, 35.38], [1.82, 0.17, 35.39], [3.84, 0.16, 33.35], [1.82, 2.26, 33.33], [3.84, 2.28, 31.23], [1.82, 0.22, 31.44], [3.83, 16.92, 41.38], [1.82, 19.01, 41.39], [3.84, 19.02, 39.44], [1.82, 16.92, 39.42], [3.84, 16.92, 37.4], [1.82, 19.01, 37.4], [3.83, 19.0, 35.37], [1.82, 16.9, 35.38], [3.83, 16.9, 33.32], [1.82, 18.97, 33.32], [3.84, 18.99, 31.24], [1.84, 16.91, 31.38]], "largest_force_eV_per_A": 0.038}, "notes_on_the_results": {"warnings": ["The joined cell has rearranged, moving an atom of In in InSe by 1.7 Å, and another search could end elsewhere."]}, "run_times": ["structure search with the learned potential PET-MAD and D3 (132 atoms): 227 s on 16 vCPUs (AMD EPYC).", "r²SCAN+rVV10 potentials and edges of a bulk crystal in our DFT code (8 atoms): 8 s on 16 vCPUs (Intel Xeon).", "HSE06 band edges of a bulk crystal in our DFT code (8 atoms): 14 s on 16 vCPUs (Intel Xeon).", "r²SCAN+rVV10 relaxation of a slab in our DFT code, 5 runs (60 to 132 atoms): 97 to 860 s each on 16 vCPUs (AMD EPYC, Intel Xeon).", "r²SCAN+rVV10 single point of a slab in our DFT code, 5 runs (60 to 132 atoms): 89 to 366 s each on 16 vCPUs (AMD EPYC)."]}